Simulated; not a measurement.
{"film": "amorphous In–Mg oxide (In:Mg = 5:1)", "defect": "one H in an oxygen vacancy", "series": "Single H atoms in oxygen vacancies in amorphous In–Mg oxide (In:Mg = 5:1), from site to site", "method": "Plane-wave PAW DFT in our DFT code, at the one k-point (¼, ¼, ¼) and at the film's own fixed lattice. r²SCAN found the structures, with the middle of a smooth cutoff at 330 eV in the searches and then at 540 eV. HSE06, DD-PBE0 and HISS are single points at those structures, at 510 eV. DD-PBE0 has 1/ε∞ = 0.254 of exact exchange, by the film's calculated ε∞, and HISS is a double range-separated hybrid. An even number of electrons was relaxed without spin, and then tested for a lower magnetic state in r²SCAN, but in the hybrids only at saddles with a narrow gap. \"HSE06, relaxed\" is no single point, but has each structure converged again in HSE06. At each charge DFT relaxed starting structures about the site, and for a full shell that stayed there a learned potential proposed more. The lowest form at the site was taken, which needn't be the lowest in the cell. Where hops were searched, it then settled, step by step, into any lower minimum that it reaches with its electrons kept, either over less than 0.2 eV or, if that minimum is no hop away, by a way no higher than its lowest hop. Values are for the settled form unless they say otherwise. Only forms with the H on metal were searched, and a hydroxyl beside trapped electrons may lie lower, as one did by 1.1 eV in r²SCAN in a cell of amorphous SnO₂. Further electrons count as the defect's if a metal within 4.2 Å of the H has a good share of them, so their trap may be a new bond beside it. Some starts at −1 moved metals, an O or the H by 1 to 3 Å to make room for one, and how fast such a form arises is unknown. The learned potential followed up only the first round of those starts, and only where that gave a new or lower form. A hop moves an O or H by over 1.5 Å to another site, or changes what an H is bonded to. It keeps any trapped electrons at every minimum and saddle on its way, and in r²SCAN has a barrier back of at least 0.15 eV. Its barrier is r²SCAN's highest saddle over the start, with no zero-point energy or correction for images. Where it has several, those within 0.1 eV of that one were tested too, and some lower ones, as where its prefactor is large. Its rate adds the waiting time over any of them that lengthens the wait by a quarter or more in some method. An untested one may still be the slowest. A rate is along that one way, and counts no time in any minimum but the start. A hop's end may fall further. A single hop may be undone, so these aren't the activation energies of diffusion. Climbing-image nudged elastic bands (NEBs) ran towards the likeliest neighbouring minima. A saddle was sought at each hump, and any that converged was relaxed down both sides, until saddles, or NEBs with no hump, joined the two ends, or a few rounds had run. The lowest hops found are given, with each sort of end in turn. Rates are from harmonic transition-state theory with quantum modes and no thermal expansion, times Skodje and Truhlar's tunnelling factor for a parabolic barrier. A prefactor is one saddle's rate divided by exp(−barrier/kT), so it includes the zero-point energy, which the barrier leaves out. Every method's rate has r²SCAN's prefactor, in which any other mode within 15 cm⁻¹ of zero counts as 15. The modes are the whole cell's, at the lower cutoff. Structures and charges are r²SCAN's. A metal counts as bonded to O and to H within 2.65 and 2.45 Å for In and 2.65 and 2.45 Å for Mg. A bond to O is broken or made if it passes that by 0.15 Å on both sides. Coordinates are in Å from the O, the vacant site, the H or the middle of two H.", "film's_making": "The film is modelled by 6 cubic and periodic cells of 145 atoms, with no surface and no hydrogen of their own. They're fully oxidised (In at +3, Mg at +2), so no cation dopes them, and they have no carriers. A learned potential cooled each from a melt, at 30 K/ps from 1,900 to 700 K, at no pressure. Its cations began mixed at random, and cells so small can't show whether they would separate. 2 more of this film's cells were dropped for beginning to crystallise. r²SCAN relaxed the cells to zero pressure, though a cube keeps a shear stress, mostly of 1 to 2 GPa, and aged them: it put a vacancy (neutral, and +2) or a proton at each O, or a hydride beside each metal atom, relaxed, undid that and relaxed again, and kept forms that were over 0.04 eV lower with no O–O or metal–metal bond. A wider search can still find lower ones. A sputtered or ALD film isn't made so, and its structure may differ.", "known_errors": "A random sample of defects was repeated, across some tens of amorphous oxides of In or Sn with various other cations. At the same structures, 55 r²SCAN barriers differed in VASP by 0.04 eV (root mean square; 5% of their mean). Against the RPA at the same structures, 227 barriers differed by 14% of their mean in r²SCAN, 8% in HSE06, 7% in DD-PBE0 and 18% in HISS (root mean squares). On average r²SCAN's were 7% lower, and HISS's 7% higher. The following tests are of the same methods in amorphous In–Ga–Zn oxides, and not in this film. At 34 sites r²SCAN's search was repeated with twice the effort and another seed. Of their 50 lowest barriers, 37 stayed within 0.05 eV. The rest moved by a median of 24%, and three several-fold, mostly as the defect began in another form. At the full cutoff and with opposite finite differences, 12 hops' r²SCAN prefactors moved by 0.08 of a decade (root mean square; 20%), but the harmonic approximation itself wasn't tested. Converged again in cells eight times as large, in r²SCAN at the lower cutoff, 61 barriers moved by 0.10 eV (root mean square; 12% of their mean), and most where the defect rearranges the film widely. Nine more had saddles whose filled level lay over r²SCAN's conduction edge or within 0.3 eV of it, and at least four of those ionised. Even with their electrons kept at the defect, the nine fell by 25% on average (17% in HSE06 at those structures), and two by over 75%.", "lab_check": "Nothing that this method gives for defects in this film has been checked against measurements. Against six measured amorphous oxides with Sn or Mg, HSE06's gaps were on average 31% too narrow, and HISS's and DD-PBE0's 12 and 15% off (root mean squares). What follows is of the same method in oxides of In, Ga and Zn alone. We found no measured barrier or rate that is known to be this defect's, so these values are unchecked. Models of films' anneals and transistors' drift that were built on like calculations have missed their tests against measurements.", "cell": {"atoms": "In50 Mg10 O85", "side_Å": 12.32, "film's_density_g/cm³": 6.47}, "site": "cell 5, site 78 (In3Mg), an O that was chosen at random, apart from its cell's others", "charges": [{"charge": "+1", "start": {"vacant_O_site_in_the_perfect_film": {"its_metals_(and_how_many_O_each_has)": "In at 2.05 Å (6 O), In at 2.12 Å (5 O), Mg at 2.12 Å (5 O), In at 2.14 Å (5 O)", "Bader_charge_e": -1.33, "electron's_potential_energy_over_the_mean_at_O_eV": -0.43}, "hydrogen_is": "H on metal", "hydrogen": [{"nearest_O_Å": 2.537, "its_metals": "In at 1.87 Å (5 O), In at 2.13 Å (4 O), In at 2.18 Å (4 O)", "Bader_charge_e": -0.5}]}, "search": "48 relaxations at neighbouring places, 39 NEBs and 43 saddles", "hops": [{"hop": "from H on metal to a hydroxyl", "saddles_on_the_way": 2, "H_moves_Å": [2.49], "film's_change": {"furthest_move": "O by 0.66 Å", "move_over_0.5_Å": "1 O and 1 In", "bonds_broken": "2 In–O and 1 Mg–O", "bonds_made": "2 In–O and 1 Mg–O"}, "saddle": {"its_unstable_mode_moves_most": "H", "hydrogen": [{"nearest_O_Å": 1.509, "its_metals": "In at 1.98 Å (4 O), In at 2.20 Å (4 O), Mg at 2.25 Å (4 O)", "Bader_charge_e": -0.18}], "atoms_within_3.5_Å_of_the_moving_H_xyz": "H 0.00 0.00 0.00; O -0.44 0.77 1.22; In 0.55 1.46 -1.22; In -0.37 -1.85 -1.12; Mg 0.97 -0.36 2.00; O -1.66 1.24 -1.75; O -2.18 -1.78 0.00; O 0.50 -2.25 1.92; In -3.07 0.38 -0.36; O 1.65 -2.56 -0.81; In 3.02 -0.52 -0.76; O 2.87 -0.22 1.48; O 2.76 1.60 -1.06; O -0.87 -1.20 -3.09; In -1.89 1.00 2.75", "imaginary_wavenumber_cm⁻¹": 1230}, "end": {"hydrogen_is": "a hydroxyl", "hydrogen": [{"nearest_O_Å": 1.017, "next_O_Å": 1.56, "between_those_O_Å": 2.58, "nearest_O's_metals": "Mg at 1.97 Å (4 O), In at 2.12 Å (5 O)", "Bader_charge_e": 0.61}], "trapped_electrons": {"of_the_highest_filled_level": "In with 4 O has 19% (and gains 0.66 e), In with 4 O has 9% (and gains 0.28 e), In with 5 O has 6% (and gains 0.18 e)", "closest_of_those_metals": "In–In at 3.01 Å, against 3.17 in the perfect film"}}, "end_over_the_start_eV": {"r²SCAN": -0.63, "HSE06": -0.76, "DD-PBE0": -0.74, "HISS": -0.61, "HSE06, relaxed": -0.76}, "barrier_eV": {"r²SCAN": 0.98, "HSE06": 1.08, "DD-PBE0": 1.09, "HISS": 1.36, "HSE06, relaxed": 1.08}, "barrier's_range_across_methods": {"eV": 0.38, "percent_of_their_mean": 34}, "zero-point_change_eV": -0.08, "rates": {"100 °C": {"prefactor_THz": 520.0, "log10_of_the_rate_per_second": {"r²SCAN": 1.5, "HSE06": 0.2, "DD-PBE0": -0.1, "HISS": -3.7, "HSE06, relaxed": 0.1}, "range_in_decades": 5.2, "H's_rate_over_D's": 3.6}, "250 °C": {"prefactor_THz": 190.0, "log10_of_the_rate_per_second": {"r²SCAN": 4.8, "HSE06": 3.9, "DD-PBE0": 3.7, "HISS": 1.1, "HSE06, relaxed": 3.8}, "range_in_decades": 3.7, "H's_rate_over_D's": 2.1}, "400 °C": {"prefactor_THz": 130.0, "log10_of_the_rate_per_second": {"r²SCAN": 6.8, "HSE06": 6.0, "DD-PBE0": 5.9, "HISS": 3.9, "HSE06, relaxed": 6.0}, "range_in_decades": 2.9, "H's_rate_over_D's": 1.8}}}, {"hop": "from H on metal to a hydroxyl", "saddles_on_the_way": 2, "H_moves_Å": [2.5], "film's_change": {"furthest_move": "In by 0.65 Å", "move_over_0.5_Å": "1 In and 1 O", "bonds_broken": "1 In–O and 1 Mg–O", "bonds_made": "2 In–O and 1 Mg–O"}, "saddle": {"its_unstable_mode_moves_most": "H", "hydrogen": [{"nearest_O_Å": 1.485, "its_metals": "In at 2.03 Å (5 O), In at 2.11 Å (5 O), Mg at 2.43 Å (4 O)", "Bader_charge_e": -0.09}], "atoms_within_3.5_Å_of_the_moving_H_xyz": "H 0.00 0.00 0.00; O -1.18 -0.83 0.34; In 0.71 1.72 -0.81; In -0.03 -1.77 -1.15; O -0.06 1.69 1.66; Mg 1.09 0.12 2.17; O -1.49 1.58 -1.54; In -2.81 0.69 -0.09; O 0.71 -1.83 2.18; O 1.91 -2.34 -0.61; O -0.68 -0.89 -2.96; In 3.23 -0.07 -0.49; In -1.56 -2.64 1.63", "imaginary_wavenumber_cm⁻¹": 1331}, "end": {"hydrogen_is": "a hydroxyl", "hydrogen": [{"nearest_O_Å": 1.034, "next_O_Å": 1.53, "between_those_O_Å": 2.55, "nearest_O's_metals": "In at 2.14 Å (4 O), In at 2.24 Å (6 O), In at 2.33 Å (6 O)", "Bader_charge_e": 0.61}], "trapped_electrons": {"of_the_highest_filled_level": "In with 5 O has 17% (and gains 0.56 e), In with 4 O has 11% (and gains 0.34 e), In with 5 O has 6% (and gains 0.18 e)", "closest_of_those_metals": "In–In at 3.03 Å, against 3.17 in the perfect film"}}, "end_over_the_start_eV": {"r²SCAN": -0.5, "HSE06": -0.61, "DD-PBE0": -0.59, "HISS": -0.42, "HSE06, relaxed": -0.61}, "barrier_eV": {"r²SCAN": 1.34, "HSE06": 1.38, "DD-PBE0": 1.4, "HISS": 1.64, "HSE06, relaxed": 1.37}, "barrier's_range_across_methods": {"eV": 0.3, "percent_of_their_mean": 21}, "zero-point_change_eV": -0.08, "rates": {"100 °C": {"prefactor_THz": 1300.0, "log10_of_the_rate_per_second": {"r²SCAN": -3.0, "HSE06": -3.5, "DD-PBE0": -3.8, "HISS": -7.0, "HSE06, relaxed": -3.4}, "range_in_decades": 4.0, "H's_rate_over_D's": 4.3}, "250 °C": {"prefactor_THz": 380.0, "log10_of_the_rate_per_second": {"r²SCAN": 1.7, "HSE06": 1.3, "DD-PBE0": 1.1, "HISS": -1.2, "HSE06, relaxed": 1.3}, "range_in_decades": 2.9, "H's_rate_over_D's": 2.2}, "400 °C": {"prefactor_THz": 240.0, "log10_of_the_rate_per_second": {"r²SCAN": 4.4, "HSE06": 4.1, "DD-PBE0": 3.9, "HISS": 2.1, "HSE06, relaxed": 4.1}, "range_in_decades": 2.2, "H's_rate_over_D's": 1.8}}}, {"hop": "from H on metal to a hydroxyl", "saddles_on_the_way": 2, "H_moves_Å": [2.87], "film's_change": {"furthest_move": "In by 0.68 Å", "move_over_0.5_Å": "1 In and 1 O", "bonds_broken": "1 In–O", "bonds_made": "2 In–O"}, "saddle": {"its_unstable_mode_moves_most": "H", "hydrogen": [{"nearest_O_Å": 1.423, "next_O_Å": 2.54, "between_those_O_Å": 2.94, "nearest_O's_metals": "In at 2.16 Å (4 O), In at 2.24 Å (5 O), In at 2.34 Å (6 O)", "its_metals": "In at 2.16 Å (5 O), In at 2.17 Å (4 O), In at 2.31 Å (5 O), In at 2.33 Å (4 O)", "Bader_charge_e": -0.11}], "atoms_within_3.5_Å_of_the_moving_H_xyz": "H 0.00 0.00 0.00; O 1.13 -0.26 -0.83; In -0.99 1.81 0.67; In 1.82 0.34 1.13; In -0.59 0.07 -2.23; In -1.75 -1.46 0.49; O 0.08 -2.36 0.93; O -0.29 2.07 -1.51; O 1.34 2.28 0.66; O -2.40 -0.76 -1.44; O -0.72 -2.60 -1.93; Mg 1.73 2.58 -1.41", "imaginary_wavenumber_cm⁻¹": 1390}, "end": {"hydrogen_is": "a hydroxyl", "hydrogen": [{"nearest_O_Å": 0.97, "next_O_Å": 2.13, "between_those_O_Å": 2.86, "nearest_O's_metals": "In at 2.26 Å (4 O), In at 2.28 Å (6 O), In at 2.30 Å (6 O)", "Bader_charge_e": 0.58}], "trapped_electrons": {"of_the_highest_filled_level": "In with 5 O has 18% (and gains 0.68 e), In with 4 O has 8% (and gains 0.25 e), In with 4 O has 8% (and gains 0.23 e)", "closest_of_those_metals": "In–In at 2.98 Å, against 3.17 in the perfect film"}}, "end_over_the_start_eV": {"r²SCAN": -0.39, "HSE06": -0.48, "DD-PBE0": -0.47, "HISS": -0.3, "HSE06, relaxed": -0.48}, "barrier_eV": {"r²SCAN": 1.42, "HSE06": 1.43, "DD-PBE0": 1.45, "HISS": 1.68, "HSE06, relaxed": 1.43}, "barrier's_range_across_methods": {"eV": 0.26, "percent_of_their_mean": 18}, "zero-point_change_eV": -0.07, "rates": {"100 °C": {"prefactor_THz": 840.0, "log10_of_the_rate_per_second": {"r²SCAN": -4.2, "HSE06": -4.3, "DD-PBE0": -4.6, "HISS": -7.8, "HSE06, relaxed": -4.4}, "range_in_decades": 3.6, "H's_rate_over_D's": 5.1}, "250 °C": {"prefactor_THz": 210.0, "log10_of_the_rate_per_second": {"r²SCAN": 0.7, "HSE06": 0.6, "DD-PBE0": 0.4, "HISS": -1.9, "HSE06, relaxed": 0.5}, "range_in_decades": 2.5, "H's_rate_over_D's": 2.3}, "400 °C": {"prefactor_THz": 140.0, "log10_of_the_rate_per_second": {"r²SCAN": 3.5, "HSE06": 3.4, "DD-PBE0": 3.3, "HISS": 1.6, "HSE06, relaxed": 3.4}, "range_in_decades": 2.0, "H's_rate_over_D's": 1.8}}}]}], "note_on_the_runs": "A run of rough relaxations has up to four, with the time of all and the steps of the longest.", "run_times": ["rough r²SCAN relaxations of a search, in our DFT code, 15 runs (145 atoms): 302 to 1,827 s each on 4 vCPUs (AMD EPYC, Intel Xeon).", "rough r²SCAN bands, with their saddles and descents, in our DFT code, 39 runs (145 atoms): 108 to 3,766 s each on 4 vCPUs (AMD EPYC, Intel Xeon).", "r²SCAN saddle search and single point, in our DFT code, 3 runs (145 atoms): 187 to 358 s each on 8 vCPUs (AMD EPYC, Intel Xeon).", "single points in HSE06, DD-PBE0, HISS, with the search for lower states, in our DFT code, 5 runs (145 atoms): 608 to 1,480 s each on 16 vCPUs (AMD EPYC, Intel Xeon).", "HSE06 saddle search and single point, in our DFT code, 3 runs (145 atoms): 811 to 1,088 s each on 16 vCPUs (AMD EPYC, Intel Xeon).", "r²SCAN relaxation and single point, in our DFT code, 3 runs (145 atoms): 196 to 272 s each on 8 vCPUs (AMD EPYC, Intel Xeon).", "single points in HSE06, DD-PBE0, HISS, with the search for lower states, in our DFT code (145 atoms): 41 s on one H100.", "HSE06 relaxation and single point, in our DFT code, 3 runs (145 atoms): 346 to 824 s each on 16 vCPUs (AMD EPYC, Intel Xeon).", "the whole cell's rough r²SCAN force constants, by finite differences, in our DFT code, 4 runs (145 atoms): 147 to 212 s each on one H100."]}